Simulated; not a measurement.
{"series": "Ideal strengths of C40 CrSi2", "what_changes": "the load", "about": "These values are gathered from the members' own records, and the series may have further members that aren't given here. A pair of members is compared in the methods that have both. The methods disagree on it if two put it in opposite orders, each by more than any stated margin, and it's otherwise too close to tell if one is within that margin. Signs are counted likewise. A percentage is null where the mean size is within the margin. Agreement between methods doesn't show that they're right.", "quantities": [{"quantity": "the peak stress, in GPa", "methods_and_checks": [{"for": ["tension along [0 0 0 1]", "tension along [1 0 -1 0]", "tension along [2 -1 -1 0]"], "about": "The ideal strength is the first peak of the true stress against the engineering strain, along a path that keeps the cell's periodicity and the symmetry that the load leaves. It is an upper bound for a crystal with no defects, and real ones usually fail far below it. Each functional followed its own path in VASP 6.6.1 (a patched build), but any value of HSE06's is an estimate from a single point. On the cases calculated so far, the main method missed its check against published measurements, most of them taken from abstracts or at second hand: the limit in tension should be at least the strength of the best whiskers, nanowires and sheets, and was 2.4 times that at the median of 31 axes. But it was over 10% below in 5, mostly fcc metals along [1 1 0], whose measurements are themselves doubtful. Over all, the order was right in 84% of the pairs whose measurements differ by over 30%."}, {"for": ["shear on (0 0 0 1) along [-1 2 -1 0]", "shear on (0 0 0 1) along [0 1 -1 0]", "shear on (1 1 -2 1) along [1 -1 0 0]"], "about": "The ideal strength is the first peak of the true stress against the engineering strain, along a path that keeps the cell's periodicity and the symmetry that the load leaves. It is an upper bound for a crystal with no defects, and real ones usually fail far below it. Each functional followed its own path in VASP 6.6.1 (a patched build), but any value of HSE06's is an estimate from a single point. On the cases calculated so far, the main method missed its check against published measurements, most of them taken from abstracts or at second hand: a crystal's lowest limit in shear differed from the stress at an indenter's first pop-in by 38% (1.9 GPa) at the median of 22 crystals, and was the higher in 12, and the order was right in 83% of the pairs whose measurements differ by over 30%."}], "members": [{"member": "tension along [0 0 0 1]", "note": "In r²SCAN the path becomes unstable at about 15.7% strain and 32.3 GPa, which is 90% of its highest stress, by a soft phonon at Γ. Beyond that the crystal would leave this path. It may fail there, or turn into a less symmetric form that carries more, which wasn't followed.", "r2SCAN": 36.0, "PBEsol": 37.2, "RPBE": 32.5, "HSE06": 38.5}, {"member": "tension along [1 0 -1 0]", "r2SCAN": 27.1, "PBEsol": 25.6, "RPBE": 22.8, "HSE06": 28.2}, {"member": "tension along [2 -1 -1 0]", "r2SCAN": 34.7, "PBEsol": 32.5, "RPBE": 28.8, "HSE06": 37.7}, {"member": "shear on (0 0 0 1) along [-1 2 -1 0]", "r2SCAN": 26.7, "PBEsol": 23.4, "RPBE": 21.8, "HSE06": 33.4}, {"member": "shear on (0 0 0 1) along [0 1 -1 0]", "note": "In r²SCAN the path becomes unstable at about 20.7% strain and 27.8 GPa, which is 99% of its highest stress, by a long elastic wave that runs along about (0, 0, 1) in x, y and z and moves the atoms along (-1, 0, -0.2). Beyond that the crystal would leave this path. It may fail there, or turn into a less symmetric form that carries more, which wasn't followed.", "r2SCAN": 28.0, "PBEsol": 24.6, "RPBE": 23.1, "HSE06": 34.3}, {"member": "shear on (1 1 -2 1) along [1 -1 0 0]", "r2SCAN": 26.0, "PBEsol": 24.4, "RPBE": 21.9, "HSE06": 26.8}], "agreement": {"margin": 0.2, "all methods": {"on_each_member's_sign": {"agree": 6, "disagree": 0}, "on_each_pair's_order": {"agree": 11, "disagree": 3, "too_close_to_tell": 1}}, "PBEsol against r2SCAN": {"on_each_member's_sign": {"agree": 6, "disagree": 0}, "on_each_pair's_order": {"agree": 12, "disagree": 2, "too_close_to_tell": 1}, "mean_difference": -1.8, "mean_absolute_difference_as_percent_of_the_mean_size": 7.4, "mean_absolute_difference_in_changes_between_members_as_percent_of_their_mean_size": 38.7}, "RPBE against r2SCAN": {"on_each_member's_sign": {"agree": 6, "disagree": 0}, "on_each_pair's_order": {"agree": 14, "disagree": 0, "too_close_to_tell": 1}, "mean_difference": -4.6, "mean_absolute_difference_as_percent_of_the_mean_size": 15.5, "mean_absolute_difference_in_changes_between_members_as_percent_of_their_mean_size": 20.0}, "HSE06 against r2SCAN": {"on_each_member's_sign": {"agree": 6, "disagree": 0}, "on_each_pair's_order": {"agree": 14, "disagree": 1}, "mean_difference": 3.4, "mean_absolute_difference_as_percent_of_the_mean_size": 11.4, "mean_absolute_difference_in_changes_between_members_as_percent_of_their_mean_size": 60.9}}}, {"quantity": "the strain at the peak, in per cent", "methods_and_checks": [{"for": ["tension along [0 0 0 1]", "tension along [1 0 -1 0]", "tension along [2 -1 -1 0]"], "about": "The ideal strength is the first peak of the true stress against the engineering strain, along a path that keeps the cell's periodicity and the symmetry that the load leaves. It is an upper bound for a crystal with no defects, and real ones usually fail far below it. Each functional followed its own path in VASP 6.6.1 (a patched build), but any value of HSE06's is an estimate from a single point. On the cases calculated so far, the main method missed its check against published measurements, most of them taken from abstracts or at second hand: the limit in tension should be at least the strength of the best whiskers, nanowires and sheets, and was 2.4 times that at the median of 31 axes. But it was over 10% below in 5, mostly fcc metals along [1 1 0], whose measurements are themselves doubtful. Over all, the order was right in 84% of the pairs whose measurements differ by over 30%."}, {"for": ["shear on (0 0 0 1) along [-1 2 -1 0]", "shear on (0 0 0 1) along [0 1 -1 0]", "shear on (1 1 -2 1) along [1 -1 0 0]"], "about": "The ideal strength is the first peak of the true stress against the engineering strain, along a path that keeps the cell's periodicity and the symmetry that the load leaves. It is an upper bound for a crystal with no defects, and real ones usually fail far below it. Each functional followed its own path in VASP 6.6.1 (a patched build), but any value of HSE06's is an estimate from a single point. On the cases calculated so far, the main method missed its check against published measurements, most of them taken from abstracts or at second hand: a crystal's lowest limit in shear differed from the stress at an indenter's first pop-in by 38% (1.9 GPa) at the median of 22 crystals, and was the higher in 12, and the order was right in 83% of the pairs whose measurements differ by over 30%."}], "members": [{"member": "tension along [0 0 0 1]", "note": "In r²SCAN the path becomes unstable at about 15.7% strain and 32.3 GPa, which is 90% of its highest stress, by a soft phonon at Γ. Beyond that the crystal would leave this path. It may fail there, or turn into a less symmetric form that carries more, which wasn't followed.", "r2SCAN": 27.5, "PBEsol": 27.5, "RPBE": 27.5}, {"member": "tension along [1 0 -1 0]", "r2SCAN": 15.0, "PBEsol": 15.0, "RPBE": 15.0}, {"member": "tension along [2 -1 -1 0]", "r2SCAN": 17.5, "PBEsol": 17.5, "RPBE": 17.5}, {"member": "shear on (0 0 0 1) along [-1 2 -1 0]", "r2SCAN": 19.2, "PBEsol": 17.5, "RPBE": 17.5}, {"member": "shear on (0 0 0 1) along [0 1 -1 0]", "note": "In r²SCAN the path becomes unstable at about 20.7% strain and 27.8 GPa, which is 99% of its highest stress, by a long elastic wave that runs along about (0, 0, 1) in x, y and z and moves the atoms along (-1, 0, -0.2). Beyond that the crystal would leave this path. It may fail there, or turn into a less symmetric form that carries more, which wasn't followed.", "r2SCAN": 21.0, "PBEsol": 19.2, "RPBE": 20.2}, {"member": "shear on (1 1 -2 1) along [1 -1 0 0]", "r2SCAN": 21.0, "PBEsol": 21.0, "RPBE": 21.0}], "agreement": {"margin": 2.0, "all methods": {"on_each_member's_sign": {"agree": 6, "disagree": 0}, "on_each_pair's_order": {"agree": 10, "disagree": 0, "too_close_to_tell": 5}}, "PBEsol against r2SCAN": {"on_each_member's_sign": {"agree": 6, "disagree": 0}, "on_each_pair's_order": {"agree": 10, "disagree": 0, "too_close_to_tell": 5}, "mean_difference": -0.583, "mean_absolute_difference_as_percent_of_the_mean_size": 2.9, "mean_absolute_difference_in_changes_between_members_as_percent_of_their_mean_size": 18.9}, "RPBE against r2SCAN": {"on_each_member's_sign": {"agree": 6, "disagree": 0}, "on_each_pair's_order": {"agree": 11, "disagree": 0, "too_close_to_tell": 4}, "mean_difference": -0.417, "mean_absolute_difference_as_percent_of_the_mean_size": 2.1, "mean_absolute_difference_in_changes_between_members_as_percent_of_their_mean_size": 14.6}}}]}